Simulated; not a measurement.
{"reaction": "HfI4 + CH3C(O)OH → Hf(CH3C(O)O)I3 + HI", "what": "Protolysis in the gas: the CH3C(O)O of CH3C(O)OH takes the place of I on Hf, and that leaves with its H.", "abbreviations": {"CH3C(O)O": "acetate"}, "about": "One reaction of two uncharged molecules in the gas. The first is a precursor for atomic layer or chemical vapour deposition, a fragment of one or the product of its earlier exchanges, and the other a co-reactant, etchant, by-product or radical that it may meet. Such reactions run where doses overlap, and are only analogues of those on a surface. The reaction was listed by rule, so the same pair may react faster in another way, and its molecules may never have been made. Each is taken as a monomer, though some, such as BH3 and many of Al's, dimerise. Formulas show which atoms are joined, and no multiple bonds.", "method": {"program": "PySCF 2.15.1, in Gaussian basis sets with density fitting. Elements beyond Kr have scalar-relativistic core potentials, and lighter ones no relativity.", "search": "The learned potential OrbMol-v2 searched each molecule's shapes, conformers and spins. It sought the path from random guesses with the bonds half made, and by drawing the free molecules together, and followed each saddle down on both sides. Isomers of one complex are taken to interconvert freely.", "structures": "The lowest few forms of each molecule and the lowest path's saddles were relaxed in ωB97X-D3(BJ), in def2-TZVP with def2-SVP on C and H. So were that path's intermediates, and the reactants' complex and the deepest one where the potential binds them by over 34 kJ/mol, in one whole spin. That functional also gave the harmonic vibrations (by finite differences), the dipoles, the Mayer bond orders and the Hirshfeld charges, whose free atoms are spherical, spin-restricted Hartree–Fock ones.", "energies": "Single points on those structures in def2-TZVPD, with no counterpoise correction. ωB97M-V is the main method, and each molecule has the spin that is lowest in it. Open shells are unrestricted, and so is a singlet saddle, pair's complex or molecule with a partly filled d shell, where ωB97X-D3(BJ) finds that lower. Those states were tested for stability only in that functional, from which the others start. The d⁰ molecules of Cr, Ru and Os were tested too, unless a doubt says otherwise, but are taken as open shells only where all four functionals prefer that by 8 kJ/mol or more, since exact exchange favours it. Other singlet molecules are restricted and untested. r²SCAN has no exact exchange, and usually puts barriers too low. Spin–orbit coupling is left out, but for the levels of free O, OH and halogen atoms, which are from separate first-order PBE0 runs in our DFT code.", "CCSD(T)": "On restricted Hartree–Fock orbitals with a frozen core, in def2-TZVPP, plus MP2's change on going to def2-QZVPP. It isn't extrapolated to a complete basis. Transition metals' outer s and p shells, and the d shells of Ga to Br and In to I, are correlated in these valence bases with no counterpoise correction, which overbinds their saddles and complexes (by up to 26 kJ/mol, or 39%, in a few tests in MP2).", "thermal_terms": "Ideal gases at 1 bar, of rigid rotors with unscaled harmonic vibrations, each in one conformer. The entropy of modes under about 100 cm⁻¹ is damped by Grimme's formula. All the methods share these terms.", "rates": "Transition-state theory from the free reactants over each saddle, with Eckart's tunnelling. That is in series with their meeting, as hard spheres 5 Å across, and with the products' parting, by detailed balance with such a meeting (or for a single product, with its falling apart at kT/h). They're forward rates, in the limit of high pressure, with any complex in a steady state. An error of 10 kJ/mol changes one eightfold at 300 °C. The shared entropies' error can be tenfold too, and isn't in the spread."}, "known_errors": ["Against measurements on small molecules, ωB97M-V missed three of our five marks. Its reaction enthalpies are off by 7 kJ/mol on average (8%) in 27 cases with no transition metal, which passed, and by 20 (24%) in 14 with one, which missed. Its 16 rates of abstraction are off threefold on average, which passed. Its 12 other rates are off twentyfold, and their changes between like cases by 106%, which missed. The worst are its only two of transition metals: Ti(NMe2)4 with NH3 is ten million times too slow, for no known reason, and Fe(CO)4 with H2, which changes spin, 20,000 times too fast. Its 20 activation energies are off by 7 kJ/mol (42%), which missed. In that order CCSD(T), which lacks that Ti case, is off by 6%, 16%, elevenfold, eightfold and 21%. Four more cases have no calculated rate. Nearly all the rates are of silanes and germanes, and none is of Mo, W, Ru, Rh or Ir, nor of an exchange between centres, a silylation, an addition to an oxo or a transfer of O.", "In 47 random cases with a rate, most of them small, a separate search from other random starts gave one over ten times higher in 1 (2%), by 300,000 times, and over ten times lower in 2.", "DFT refines only the potential's lowest saddle for a stage, unless that fails. "], "molecules": {"HfI4": {"spin": "singlet", "reacting_bonds": ["Hf–I 2.64 Å, order 1.26"], "charges_e": ["Hf +0.39"], "dipole_D": 0.0, "symmetry_number": 12}, "CH3C(O)OH": {"spin": "singlet", "reacting_bonds": ["H–O 0.97 Å, order 0.95"], "dipole_D": 1.77, "symmetry_number": 1}, "Hf(CH3C(O)O)I3": {"spin": "singlet", "reacting_bonds": ["Hf–O 2.14 Å, order 0.65; summed over that group's 2 donor atoms, 1.20"], "charges_e": ["Hf +0.51"], "dipole_D": 4.49, "symmetry_number": 1}, "HI": {"spin": "singlet", "reacting_bonds": ["H–I 1.61 Å, order 0.99"], "dipole_D": 0.51, "symmetry_number": 1}}, "reaction_enthalpy_at_298_K_kJ_mol": {"ωB97M-V": -34.1, "PW6B95-D3(BJ)": -21.1, "PBE0-D3(BJ)": -17.1, "r²SCAN-D4": -28.2, "CCSD(T)": -29.5, "range": "17.0 kJ/mol, 65% of their mean size", "signs": "agree"}, "of_which_zero_point_kJ_mol": -14.9, "reaction_entropy_at_298_K_J_mol_K": -4.4, "ωB97M-V_reaction_free_energy_at_1_bar_kJ_mol": {"100 °C": -32.2, "200 °C": -31.5, "300 °C": -31.0, "400 °C": -30.5}, "paths": [{"whole_spin": "singlet", "tries": 192, "path": "The lowest found. A lower one may exist.", "stages": [{"saddle_between": "the reactants' complex and the products' complex, by descents in DFT", "imaginary_mode_cm-1": "820i", "enthalpy_over_the_free_reactants_at_298_K_kJ_mol": {"ωB97M-V": -5.9, "PW6B95-D3(BJ)": -1.4, "PBE0-D3(BJ)": -1.5, "r²SCAN-D4": -9.2, "range": "7.8 kJ/mol, of values near zero", "signs": "too near zero to tell"}, "of_which_zero_point_kJ_mol": -14.4, "entropy_at_298_K_J_mol_K": -166.2, "parting": ["Hf–I 2.97 Å, order 0.52", "H–O 1.36 Å, order 0.26"], "forming": ["Hf–O 2.21 Å, order 0.54; summed over that group's 2 donor atoms, 0.88", "H–I 1.78 Å, order 0.65"], "charge_on_the_first_reactants_atoms_e": -0.06, "structure_Å": "Hf 0.00 0.00 0.00; I -0.14 -2.95 -0.31; I -0.58 -0.36 2.58; I 2.64 -0.01 -0.22; I -0.61 2.60 -0.15; C -2.93 -0.18 -2.92; H -3.44 0.77 -2.70; H -3.67 -0.99 -2.85; H -2.49 -0.13 -3.92; C -1.88 -0.37 -1.89; O -0.66 -0.15 -2.11; O -2.20 -0.72 -0.68; H -1.58 -1.92 -0.47"}], "lowest_complexes_found": [{"what": "the reactants' complex", "enthalpy_over_the_free_reactants_at_298_K_kJ_mol": {"ωB97M-V": -84.5, "PW6B95-D3(BJ)": -78.1, "PBE0-D3(BJ)": -80.9, "r²SCAN-D4": -79.4, "range": "6.4 kJ/mol, 8% of their mean size", "signs": "agree"}, "entropy_at_298_K_J_mol_K": -152.0, "parting": ["Hf–I 2.74 Å, order 0.94", "H–O 0.99 Å, order 0.87"], "forming": ["Hf–O 2.20 Å, order 0.40", "H–I 2.44 Å, order 0.17"], "charge_on_the_first_reactants_atoms_e": -0.22}]}], "rates": {"°C": [100, 200, 300, 400], "log10_rate_constant_cm3_per_molecule_and_s": {"ωB97M-V": [-14.3, -14.4, -14.3, -14.3], "PW6B95-D3(BJ)": [-15.0, -14.9, -14.8, -14.7], "PBE0-D3(BJ)": [-14.9, -14.8, -14.7, -14.6], "r²SCAN-D4": [-13.9, -14.0, -14.0, -14.0], "range": [1.1, 0.9, 0.8, 0.7]}, "ωB97M-V_log10_chance_per_collision": [-4.8, -4.9, -4.9, -4.9], "ωB97M-V_limited_at_300_°C_by": "a saddle", "ωB97M-V_tunnelling_factor_at_the_highest_saddle": [1.0, 1.0, 1.0, 1.0]}, "run_times": ["search over shapes, conformers and spins, with the learned potential OrbMol-v2, 4 runs (2 to 11 atoms): 7 to 22 s each on 4 vCPUs (AMD EPYC, Intel Xeon).", "ωB97X-D3(BJ) relaxations and vibrations, and single points in four functionals, in PySCF, 2 runs (5 to 11 atoms): 308 to 1,930 s each on 8 vCPUs (AMD EPYC).", "ωB97X-D3(BJ) relaxations and vibrations, and single points in four functionals, in PySCF, 2 runs (2 to 8 atoms): 11 to 142 s each on 4 vCPUs (AMD EPYC).", "search for a reaction's path, with the learned potential OrbMol-v2, 2 runs (13 atoms): 324 to 565 s each on 16 vCPUs (AMD EPYC).", "ωB97X-D3(BJ) saddle search and vibrations, and single points in four functionals, in PySCF (13 atoms): 7,189 s on 16 vCPUs (Intel Xeon).", "ωB97X-D3(BJ) relaxation of a complex, its vibrations, and single points in four functionals, in PySCF (13 atoms): 1,559 s on 16 vCPUs (AMD EPYC).", "CCSD(T) in a triple-zeta basis, and MP2 in that and a quadruple-zeta one, in PySCF (5 atoms): 1,367 s on 16 vCPUs (AMD EPYC).", "CCSD(T) in a triple-zeta basis, and MP2 in that and a quadruple-zeta one, in PySCF (8 atoms): 94 s on 8 vCPUs (AMD EPYC).", "CCSD(T) in a triple-zeta basis, and MP2 in that and a quadruple-zeta one, in PySCF (11 atoms): 4,249 s on 32 vCPUs (AMD EPYC).", "CCSD(T) in a triple-zeta basis, and MP2 in that and a quadruple-zeta one, in PySCF (2 atoms): 5 s on 4 vCPUs (AMD EPYC)."]}